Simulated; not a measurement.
{"material": "I4₁/amd LuVO₄(100) on P6₃/mmc MoTe₂(0001)", "family": "junctions of semiconductors and insulators", "design": {"substrate": "MoTe2", "film": "LuVO4", "fit": 1}, "method": "One abrupt interface between two stoichiometric slabs in vacuum, at 0 K, with the film strained to the substrate. Indices are on the axes of each space group's standard setting. Each crystal was relaxed beforehand in r²SCAN+rVV10 in VASP. The learned potential PET-MAD ranked its faces and endings, and with D3 chose the arrangement, and but for magnetic metals and some other magnets set the film's thinning and inner displacements and each slab's far face, which DFT holds as they are. r²SCAN+rVV10 in our DFT code (PAW, 480 eV, dipole correction) relaxed up to 6 Å on each side of the interface, and the same atoms of each slab alone, for up to three pairs of endings. The values are those of the pair with the highest work of separation less the cost of its two cuts, which is the potential's less what the bare slabs gain in DFT. Band edges are those of the unstrained bulk crystals in HSE06, plus any spin–orbit shift from r²SCAN in VASP, lined up by the atoms' potentials in each slab's middle, and followed to the interface along any field there.", "check_against_measurements": {"summary": "The valence offsets were compared with published measurements on 103 pairs, whatever face was measured, and the conduction offsets on 40, many of them derived from measured gaps. They were 0.91 and 0.93 eV off (root mean square). Half of the valence offsets were within 0.38 eV, but 19 missed by over 1 eV, and the worst by 3.9 eV. Sorted afterwards, those with a face that is said to be made neutral by a partly filled plane, or with a warning of a field, did no better than predicting no change, and those with a gap of over 6 eV were about 1.2 eV off. The work and the dipole are unchecked. About a fifth of the library was added after this comparison: most of its magnets, ordered alloys and semimetals, every crystal of over 24 atoms, and those with Pr, Nd or a noble gas.", "properties": {"valence offset": {"bar": "missed, with a mean error in a change of 0.92 eV, against a bar of 0.35 and 1.76 for predicting no change", "least_change_taken_as_resolved": "0.95 eV"}, "conduction offset": {"bar": "missed, with a mean error in a change of 0.70 eV, against a bar of 0.35 and 1.42 for predicting no change", "least_change_taken_as_resolved": "0.95 eV"}}}, "known_limit": "Where our DFT code holds a lanthanide's 4f shell in the core, it uses pslibrary's PAW files with an added f projector. That projector was set by agreement with VASP, so a repeat in VASP isn't wholly independent.", "warnings": ["The 4f electrons of Lu are held in the core, as for a trivalent atom, by pslibrary's PAW files with an added f projector that was set by agreement with VASP.", "Nothing tests how far the two crystals would react in time, or whether this interface could be grown. Other faces, endings or oxygen contents can give very different values."], "substrate": {"formula": "MoTe2", "space_group": "P6_3/mmc", "lattice_lengths_A": [3.546, 3.546, 14.239], "face": "(0001)", "cells_in_the_ending": 1, "outer_planes_before_relaxing": "Te, Mo at 1.8 Å", "on_the_relaxed_bare_face": "each element's outermost atom lies at a depth of 0.0 Å for Te and 1.8 Å for Mo", "hse06_gap_eV": 1.21, "r2scan_rvv10_gap_without_spin_orbit_coupling_eV": 0.9, "spin_orbit_coupling_included": true, "bare_ionisation_energy_eV": 5.14, "bare_electron_affinity_eV": 3.93}, "film": {"formula": "LuVO4", "space_group": "I4_1/amd", "lattice_lengths_A": [6.945, 6.945, 6.195], "face": "(100)", "cells_in_the_ending": 1, "outer_planes_before_relaxing": "O₂, Lu₂V₂O₄ at 1.3 Å, O₂ at 2.6 Å", "on_the_relaxed_bare_face": "each element's outermost atom lies at a depth of 0.0 Å for O, 1.2 Å for V and 1.3 Å for Lu", "note": "The lattice lengths are the unstrained crystal's, and the bare levels the strained film's.", "hse06_gap_eV": 4.42, "r2scan_rvv10_gap_without_spin_orbit_coupling_eV": 3.26, "spin_orbit_coupling_included": true, "bare_ionisation_energy_eV": 8.72, "bare_electron_affinity_eV": 4.29}, "fit": "1 cell of LuVO₄(100) on 4 of MoTe₂(0001), with [001] along [1-100], in 43.6 Å² and 120 atoms; the film is strained by +2.1% and −0.9% in the plane and +0.0% along its normal", "values": {"valence_offset_eV": -3.36, "conduction_offset_eV": -0.14, "work_of_separation_J_per_m2": 0.38, "shortest_distance_across_A": 3.13, "interface_dipole_eV": 0.22, "alignment": "between types I and II, as the two conduction edges are nearly level"}, "standard_errors": {}, "definitions": {"valence_offset_eV": "The film's valence edge less the substrate's.", "conduction_offset_eV": "The film's conduction edge less the substrate's.", "work_of_separation_J_per_m2": "The energy to part the interface into two relaxed slabs, with the film still strained.", "shortest_distance_across_A": "The shortest distance between an atom of the substrate and one of the film.", "interface_dipole_eV": "How far joining raises the film's levels against the substrate's, from where a common vacuum level puts them."}, "search": ["the learned potential PET-MAD, with D3's dispersion, relaxed 32 placings, and has a work of separation of 0.40 J/m² for this one", "MoTe₂ ends, before relaxing and in one cell of its face, in Te, Mo at 1.8 Å", "LuVO₄ ends, before relaxing and in one cell of its face, in O₂, Lu₂V₂O₄ at 1.3 Å, O₂ at 2.6 Å"], "other_endings": [], "bonding": "shortest distance across 3.13 Å (O–Te, the film's atom first); contacts within 1.17 times their covalent radii and 0.7 Å of both atoms' shortest: none", "structure": {"cell_A": [[0.0, 6.142, 0.0], [-7.092, 0.0, 0.0], [0.0, 0.0, 60.48]], "symbols": "Te Mo Te Te Mo Te Te Mo Te Te Mo Te Te Mo Te Te Mo Te Te Mo Te Te Mo Te Te Mo Te Te Mo Te Te Mo Te Te Mo Te Te Mo Te Te Mo Te Te Mo Te Te Mo Te O O Lu Lu V V O O O O O O O O Lu Lu V V O O O O O O O O Lu Lu V V O O O O O O O O Lu Lu V V O O O O O O O O Lu Lu V V O O O O O O O O Lu Lu V V O O O O O O", "substrate_atoms": 48, "positions_from_the_learned_potential_A": [[-1.78, 1.02, 6.58], [-3.55, 2.05, 8.37], [-1.78, 1.02, 10.17], [-3.55, 2.05, 13.64], [-1.77, 1.02, 15.44], [-3.55, 2.05, 17.23], [-1.77, 1.02, 20.76], [-3.55, 2.05, 22.56], [-1.77, 1.02, 24.35], [-3.55, 1.99, 27.84], [-1.77, 0.96, 29.62], [-3.54, 1.98, 31.4], [-3.55, 4.09, 6.58], [-5.33, 5.12, 8.37], [-3.55, 4.09, 10.17], [-5.32, 5.12, 13.64], [-3.55, 4.09, 15.44], [-5.32, 5.12, 17.23], [-3.55, 4.09, 20.76], [-5.32, 5.12, 22.56], [-3.55, 4.09, 24.35], [-5.32, 5.05, 27.84], [-3.55, 4.03, 29.64], [-5.32, 5.05, 31.44], [-5.32, 1.02, 6.58], [-0.01, 2.05, 8.37], [-5.32, 1.02, 10.17], [0.0, 2.05, 13.64], [-5.32, 1.02, 15.44], [0.0, 2.05, 17.23], [-5.32, 1.02, 20.76], [0.0, 2.05, 22.56], [-5.32, 1.02, 24.35], [-7.09, 1.99, 27.84], [-5.32, 0.96, 29.63], [-0.0, 1.98, 31.4], [-0.0, 4.09, 6.58], [-1.78, 5.12, 8.37], [-0.01, 4.09, 10.17], [-1.77, 5.12, 13.64], [0.0, 4.09, 15.44], [-1.77, 5.12, 17.23], [0.0, 4.09, 20.76], [-1.77, 5.12, 22.56], [0.0, 4.09, 24.35], [-1.77, 5.05, 27.83], [-7.09, 4.04, 29.63], [-1.77, 5.06, 31.43], [-5.32, 4.47, 53.9], [-1.78, 5.31, 53.9], [-1.78, 1.02, 52.57], [-5.32, 2.62, 52.57], [-5.32, 5.64, 52.73], [-1.77, 4.14, 52.72], [-6.63, 0.63, 52.76], [-0.47, 3.01, 52.77], [-4.01, 0.63, 52.77], [-3.08, 3.01, 52.76], [-1.76, 5.18, 51.34], [-5.32, 4.6, 51.34], [-1.78, 1.49, 50.44], [-5.32, 2.15, 50.44], [-5.32, 4.13, 49.17], [-1.77, 5.66, 49.17], [-1.78, 2.6, 49.14], [-5.31, 1.05, 49.14], [-3.1, 3.67, 49.15], [-4.0, 6.11, 49.15], [-0.45, 3.65, 49.14], [-6.64, 6.14, 49.14], [-5.27, 2.13, 47.82], [-1.83, 1.52, 47.82], [-5.38, 4.59, 46.99], [-1.71, 5.2, 46.99], [-1.77, 1.04, 45.67], [-5.33, 2.6, 45.67], [-5.31, 5.67, 45.67], [-1.79, 4.12, 45.67], [-6.61, 0.6, 45.66], [-0.48, 3.05, 45.66], [-3.97, 0.6, 45.67], [-3.13, 3.05, 45.67], [-1.72, 5.2, 44.35], [-5.37, 4.59, 44.35], [-1.84, 1.52, 43.52], [-5.25, 2.13, 43.51], [-5.32, 4.11, 42.19], [-1.78, 5.67, 42.2], [-1.76, 2.6, 42.19], [-5.33, 1.05, 42.2], [-3.07, 3.67, 42.19], [-4.03, 6.12, 42.19], [-0.43, 3.67, 42.2], [-6.67, 6.12, 42.2], [-5.27, 2.13, 40.88], [-1.83, 1.52, 40.87], [-5.38, 4.59, 40.04], [-1.71, 5.2, 40.04], [-1.78, 1.06, 38.72], [-5.32, 2.59, 38.72], [-5.33, 5.67, 38.73], [-1.76, 4.12, 38.73], [-6.64, 0.6, 38.7], [-0.45, 3.04, 38.7], [-4.0, 0.58, 38.73], [-3.1, 3.07, 38.73], [-1.78, 5.22, 37.41], [-5.32, 4.57, 37.41], [-1.8, 1.53, 36.53], [-5.3, 2.11, 36.53], [-5.32, 4.11, 35.3], [-1.78, 5.68, 35.3], [-1.78, 2.58, 35.16], [-5.32, 1.07, 35.16], [-3.09, 3.7, 35.09], [-4.01, 6.09, 35.09], [-0.46, 3.69, 35.11], [-6.63, 6.1, 35.11], [-5.33, 2.25, 33.97], [-1.77, 1.4, 33.97]], "relaxed_positions_A": [[-1.78, 1.02, 6.58], [-3.55, 2.05, 8.37], [-1.78, 1.02, 10.17], [-3.55, 2.05, 13.64], [-1.77, 1.02, 15.44], [-3.55, 2.05, 17.23], [-1.77, 1.02, 20.76], [-3.55, 2.05, 22.56], [-1.77, 1.02, 24.35], [-3.55, 2.0, 27.86], [-1.77, 0.97, 29.65], [-3.54, 1.99, 31.43], [-3.55, 4.09, 6.58], [-5.33, 5.12, 8.37], [-3.55, 4.09, 10.17], [-5.32, 5.12, 13.64], [-3.55, 4.09, 15.44], [-5.32, 5.12, 17.23], [-3.55, 4.09, 20.76], [-5.32, 5.12, 22.56], [-3.55, 4.09, 24.35], [-5.32, 5.06, 27.87], [-3.55, 4.04, 29.67], [-5.32, 5.06, 31.47], [-5.32, 1.02, 6.58], [-0.01, 2.05, 8.37], [-5.32, 1.02, 10.17], [0.0, 2.05, 13.64], [-5.32, 1.02, 15.44], [0.0, 2.05, 17.23], [-5.32, 1.02, 20.76], [0.0, 2.05, 22.56], [-5.32, 1.02, 24.35], [-7.09, 2.0, 27.86], [-5.32, 0.97, 29.66], [-0.01, 1.99, 31.43], [-0.0, 4.09, 6.58], [-1.78, 5.12, 8.37], [-0.01, 4.09, 10.17], [-1.77, 5.12, 13.64], [0.0, 4.09, 15.44], [-1.77, 5.12, 17.23], [0.0, 4.09, 20.76], [-1.77, 5.12, 22.56], [0.0, 4.09, 24.35], [-1.77, 5.06, 27.87], [-7.09, 4.04, 29.67], [-1.77, 5.08, 31.46], [-5.33, 4.47, 53.86], [-1.78, 5.32, 53.85], [-1.78, 1.03, 52.52], [-5.32, 2.63, 52.53], [-5.32, 5.65, 52.68], [-1.77, 4.15, 52.68], [-6.63, 0.64, 52.72], [-0.47, 3.02, 52.72], [-4.01, 0.64, 52.72], [-3.09, 3.02, 52.72], [-1.77, 5.19, 51.3], [-5.33, 4.61, 51.3], [-1.78, 1.5, 50.4], [-5.32, 2.16, 50.4], [-5.32, 4.14, 49.13], [-1.77, 5.67, 49.12], [-1.78, 2.61, 49.09], [-5.31, 1.06, 49.1], [-3.1, 3.68, 49.11], [-4.0, 6.12, 49.11], [-0.45, 3.66, 49.09], [-6.65, 6.15, 49.09], [-5.27, 2.14, 47.78], [-1.83, 1.53, 47.78], [-5.39, 4.6, 46.95], [-1.71, 5.21, 46.95], [-1.77, 1.05, 45.63], [-5.33, 2.61, 45.63], [-5.31, 5.68, 45.63], [-1.79, 4.13, 45.63], [-6.62, 0.61, 45.62], [-0.48, 3.06, 45.62], [-3.97, 0.61, 45.63], [-3.13, 3.06, 45.63], [-1.72, 5.21, 44.31], [-5.37, 4.6, 44.31], [-1.84, 1.53, 43.47], [-5.26, 2.13, 43.47], [-5.32, 4.12, 42.15], [-1.78, 5.68, 42.15], [-1.76, 2.61, 42.15], [-5.33, 1.06, 42.15], [-3.07, 3.68, 42.15], [-4.03, 6.13, 42.15], [-0.43, 3.68, 42.16], [-6.67, 6.13, 42.16], [-5.27, 2.14, 40.83], [-1.83, 1.53, 40.83], [-5.39, 4.6, 40.0], [-1.71, 5.21, 40.0], [-1.77, 1.05, 38.67], [-5.32, 2.61, 38.68], [-5.33, 5.69, 38.69], [-1.77, 4.12, 38.69], [-6.64, 0.63, 38.68], [-0.45, 3.04, 38.68], [-3.99, 0.61, 38.71], [-3.1, 3.06, 38.7], [-1.77, 5.23, 37.39], [-5.32, 4.58, 37.39], [-1.79, 1.53, 36.54], [-5.31, 2.14, 36.54], [-5.32, 4.12, 35.27], [-1.77, 5.7, 35.27], [-1.78, 2.59, 35.18], [-5.32, 1.08, 35.18], [-3.09, 3.72, 35.11], [-4.01, 6.09, 35.12], [-0.46, 3.72, 35.12], [-6.63, 6.1, 35.13], [-5.32, 2.26, 34.0], [-1.77, 1.42, 34.0]], "largest_force_eV_per_A": 0.041}, "notes_on_the_results": {"warnings": ["In the slab of LuVO₄, the elements' potentials have shifted from the bulk's by amounts that differ by 0.26 eV, and their mean places its edges."]}, "run_times": ["structure search with the learned potential PET-MAD and D3 (120 atoms): 183 s on 16 vCPUs (AMD EPYC).", "r²SCAN+rVV10 potentials and edges of a bulk crystal in our DFT code (6 atoms): 4 s on 16 vCPUs (AMD EPYC).", "HSE06 band edges of a bulk crystal in our DFT code (6 atoms): 31 s on 16 vCPUs (Intel Xeon).", "r²SCAN+rVV10 potentials and edges of a bulk crystal in our DFT code (12 atoms): 6 s on 16 vCPUs (AMD EPYC).", "HSE06 band edges of a bulk crystal in our DFT code (12 atoms): 53 s on 16 vCPUs (AMD EPYC).", "r²SCAN+rVV10 relaxation of a slab in our DFT code, 2 runs (72 to 120 atoms): 253 to 2,296 s each on 16 vCPUs (AMD EPYC, Intel Xeon).", "r²SCAN+rVV10 single point of a slab in our DFT code, 2 runs (72 to 120 atoms): 98 to 2,530 s each on 16 vCPUs (AMD EPYC, Intel Xeon).", "r²SCAN+rVV10 relaxation of a slab in our DFT code (48 atoms): 30 s on 16 vCPUs (AMD EPYC).", "r²SCAN+rVV10 single point of a slab in our DFT code (48 atoms): 39 s on 16 vCPUs (AMD EPYC)."]}